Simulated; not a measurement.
{"material": "C2/c Y₂SiO₅(11-1) on P2₁/m In₆S₇(001)", "family": "junctions of semiconductors and insulators", "design": {"substrate": "In6S7", "film": "Y2SiO5", "fit": 1}, "method": "One abrupt interface between two stoichiometric slabs in vacuum, at 0 K, with the film strained to the substrate. Indices are on the axes of each space group's standard setting. Each crystal was relaxed beforehand in r²SCAN+rVV10 in VASP. The learned potential PET-MAD ranked its faces and endings, and with D3 chose the arrangement, and but for magnetic metals and some other magnets set the film's thinning and inner displacements and each slab's far face, which DFT holds as they are. r²SCAN+rVV10 in our DFT code (PAW, 480 eV, dipole correction) relaxed up to 6 Å on each side of the interface, and the same atoms of each slab alone, for up to three pairs of endings. The values are those of the pair with the highest work of separation less the cost of its two cuts, which is the potential's less what the bare slabs gain in DFT. Band edges are those of the unstrained bulk crystals in HSE06, plus any spin–orbit shift from r²SCAN in VASP, lined up by the atoms' potentials in each slab's middle, and followed to the interface along any field there.", "check_against_measurements": {"summary": "The valence offsets were compared with published measurements on 103 pairs, whatever face was measured, and the conduction offsets on 40, many of them derived from measured gaps. They were 0.91 and 0.93 eV off (root mean square). Half of the valence offsets were within 0.38 eV, but 19 missed by over 1 eV, and the worst by 3.9 eV. Sorted afterwards, those with a face that is said to be made neutral by a partly filled plane, or with a warning of a field, did no better than predicting no change, and those with a gap of over 6 eV were about 1.2 eV off. The work and the dipole are unchecked. About a fifth of the library was added after this comparison: most of its magnets, ordered alloys and semimetals, every crystal of over 24 atoms, and those with Pr, Nd or a noble gas.", "properties": {"valence offset": {"bar": "missed, with a mean error in a change of 0.92 eV, against a bar of 0.35 and 1.76 for predicting no change", "least_change_taken_as_resolved": "0.95 eV"}, "conduction offset": {"bar": "missed, with a mean error in a change of 0.70 eV, against a bar of 0.35 and 1.42 for predicting no change", "least_change_taken_as_resolved": "0.95 eV"}}}, "known_limit": "Our DFT code often warns that a k-mesh, which is shifted off Γ, lacks the crystal's symmetry. For 107 bulk crystals with that warning, the HSE06 gaps were within 0.1 eV of VASP's. Its effect on the slabs is untested.", "warnings": ["Only those faces of In₆S₇ that have small cells were tried, so it may have one of lower energy.", "Only those faces of Y₂SiO₅ that have small cells were tried, so it may have one of lower energy.", "Nothing tests how far the two crystals would react in time, or whether this interface could be grown. Other faces, endings or oxygen contents can give very different values."], "caution": "Some of these results are doubtful; see the notes after them.", "substrate": {"formula": "In6S7", "space_group": "P2_1/m", "lattice_lengths_A": [9.13, 3.886, 17.212], "face": "(001)", "cells_in_the_ending": 1, "outer_planes_before_relaxing": "S, In at 0.9 Å, S at 1.6 Å, In at 2.1 Å (the cut goes through a plane of S₂, and leaves it partly filled, with S)", "on_the_relaxed_bare_face": "each element's outermost atom lies at a depth of 0.0 Å for S and 1.0 Å for In", "hse06_gap_eV": 0.71, "r2scan_rvv10_gap_without_spin_orbit_coupling_eV": 0.34, "spin_orbit_coupling_included": true, "bare_ionisation_energy_eV": 5.51, "bare_electron_affinity_eV": 4.81}, "film": {"formula": "Y2SiO5", "space_group": "C2/c", "lattice_lengths_A": [14.412, 6.704, 10.377], "face": "(11-1)", "cells_in_the_ending": 1, "outer_planes_before_relaxing": "YO₂, YSiO₃ at 0.9 Å, Y₂O at 1.6 Å, O₂ at 2.1 Å (the cut goes through a plane of YO₃, and leaves it partly filled, with YO₂)", "on_the_relaxed_bare_face": "each element's outermost atom lies at a depth of 0.0 Å for O, 0.4 Å for Y and 1.1 Å for Si", "note": "The lattice lengths are the unstrained crystal's, and the bare levels the strained film's.", "hse06_gap_eV": 6.56, "r2scan_rvv10_gap_without_spin_orbit_coupling_eV": 5.42, "spin_orbit_coupling_included": true, "bare_ionisation_energy_eV": 6.91, "bare_electron_affinity_eV": 0.35}, "fit": "1 cell of Y₂SiO₅(11-1) on 2 of In₆S₇(001), with [1-10] along [010], in 71.0 Å² and 232 atoms; the film is strained by −2.1% and −4.5% in the plane and +2.5% along its normal", "values": {"valence_offset_eV": -2.52, "conduction_offset_eV": 3.34, "work_of_separation_J_per_m2": 0.68, "shortest_distance_across_A": 2.15, "interface_dipole_eV": -1.12, "alignment": "straddling (type I), with the lower conduction edge in In₆S₇ and the higher valence edge in In₆S₇"}, "standard_errors": {}, "definitions": {"valence_offset_eV": "The film's valence edge less the substrate's.", "conduction_offset_eV": "The film's conduction edge less the substrate's.", "work_of_separation_J_per_m2": "The energy to part the interface into two relaxed slabs, with the film still strained.", "shortest_distance_across_A": "The shortest distance between an atom of the substrate and one of the film.", "interface_dipole_eV": "How far joining raises the film's levels against the substrate's, from where a common vacuum level puts them."}, "search": ["the learned potential PET-MAD, with D3's dispersion, relaxed 32 placings, and has a work of separation of 0.71 J/m² for this one", "In₆S₇ ends, before relaxing and in one cell of its face, in S, In at 0.9 Å, S at 1.6 Å, In at 2.1 Å (the cut goes through a plane of S₂, and leaves it partly filled, with S)", "Y₂SiO₅ ends, before relaxing and in one cell of its face, in YO₂, YSiO₃ at 0.9 Å, Y₂O at 1.6 Å, O₂ at 2.1 Å (the cut goes through a plane of YO₃, and leaves it partly filled, with YO₂)"], "other_endings": [], "bonding": "shortest distance across 2.15 Å (O–In, the film's atom first); contacts within 1.17 times their covalent radii and 0.7 Å of both atoms' shortest: O–In 2.8 per nm² at 2.15–2.24 Å, Y–S 4.2 per nm² at 2.81–2.97 Å", "structure": {"cell_A": [[7.772, 0.0, 0.0], [0.0, 9.13, 0.0], [0.0, 0.0, 71.68]], "symbols": "S In S In S In S In S In S S In In S S In S In S In S In S In S S In S In S In S In S In S S In In S S In S In S In S In S In S S In S In S In S In S In S S In In S S In S In S In S In S In S S In S In S In S In S In S S In In S S In S In S In S In S In S O O Y O O Y O Si O Y Y O O O Si O O Si O O O Y Y O Si O Y O O Y O O O O Y O O Y O Si O Y Y O O O Si O O Si O O O Y Y O Si O Y O O Y O O O O Y O O Y O Si O Y Y O O O Si O O Si O O O Y Y O Si O Y O O Y O O O O Y O O Y O Si O Y Y O O O Si O O Si O O O Y Y O Si O Y O O Y O O", "substrate_atoms": 104, "positions_from_the_learned_potential_A": [[2.91, 2.04, 7.35], [0.97, 0.6, 8.37], [2.91, 8.0, 8.57], [2.91, 3.39, 9.48], [0.97, 2.06, 10.49], [2.91, 6.07, 10.19], [0.97, 6.82, 11.66], [2.93, 0.19, 12.03], [2.91, 3.96, 13.04], [0.97, 5.42, 13.88], [0.97, 1.02, 14.11], [2.91, 7.01, 15.09], [2.91, 2.48, 15.11], [0.97, 8.68, 16.17], [0.97, 4.15, 16.18], [2.91, 1.0, 17.16], [2.91, 5.74, 17.39], [0.97, 7.19, 18.23], [0.97, 1.53, 19.43], [2.91, 4.17, 19.46], [0.97, 5.01, 20.88], [2.91, 8.97, 21.1], [0.97, 7.53, 22.01], [0.97, 2.98, 22.53], [2.91, 1.3, 23.27], [2.91, 5.83, 23.96], [0.97, 8.88, 24.16], [0.97, 4.28, 24.84], [2.91, 2.59, 25.59], [2.91, 7.18, 26.11], [0.97, 5.73, 27.02], [2.91, 0.56, 27.24], [0.97, 1.4, 28.65], [2.91, 4.05, 28.69], [2.91, 7.52, 29.88], [0.97, 8.97, 30.72], [0.97, 4.58, 30.95], [2.91, 1.43, 31.93], [2.91, 6.03, 31.95], [0.97, 3.1, 33.01], [0.97, 7.7, 33.03], [2.91, 4.55, 34.01], [2.91, 0.16, 34.24], [0.97, 1.61, 35.08], [0.94, 5.43, 36.05], [2.9, 7.81, 36.4], [0.9, 8.46, 37.91], [3.05, 3.89, 37.59], [1.19, 2.12, 37.99], [0.76, 6.62, 39.68], [3.03, 5.32, 40.11], [1.65, 2.87, 40.35], [6.79, 2.04, 7.35], [4.85, 0.6, 8.37], [6.79, 8.0, 8.57], [6.8, 3.39, 9.48], [4.85, 2.06, 10.49], [6.8, 6.07, 10.19], [4.85, 6.82, 11.66], [6.81, 0.19, 12.03], [6.8, 3.96, 13.04], [4.86, 5.42, 13.88], [4.86, 1.02, 14.11], [6.8, 7.01, 15.09], [6.8, 2.48, 15.11], [4.86, 8.68, 16.17], [4.86, 4.15, 16.18], [6.8, 1.0, 17.16], [6.8, 5.74, 17.39], [4.86, 7.19, 18.23], [4.86, 1.53, 19.43], [6.8, 4.17, 19.46], [4.86, 5.01, 20.88], [6.8, 8.97, 21.1], [4.86, 7.53, 22.01], [4.86, 2.98, 22.53], [6.8, 1.3, 23.27], [6.8, 5.83, 23.96], [4.86, 8.88, 24.16], [4.86, 4.28, 24.84], [6.8, 2.59, 25.59], [6.8, 7.18, 26.11], [4.86, 5.73, 27.02], [6.8, 0.56, 27.24], [4.86, 1.4, 28.65], [6.8, 4.05, 28.69], [6.8, 7.52, 29.88], [4.86, 8.97, 30.72], [4.86, 4.58, 30.95], [6.8, 1.43, 31.93], [6.8, 6.03, 31.95], [4.86, 3.1, 33.01], [4.86, 7.7, 33.03], [6.8, 4.55, 34.01], [6.8, 0.16, 34.24], [4.86, 1.61, 35.08], [4.85, 5.47, 36.05], [6.69, 7.9, 36.44], [4.72, 8.8, 37.87], [6.94, 3.62, 37.74], [4.87, 2.38, 38.52], [4.74, 7.22, 39.75], [7.34, 4.37, 40.26], [4.96, 3.67, 40.74], [1.88, 3.09, 64.33], [6.95, 7.81, 64.06], [2.34, 5.1, 63.94], [6.15, 1.17, 63.05], [0.84, 0.79, 63.49], [7.52, 2.92, 63.37], [3.94, 6.57, 63.37], [7.26, 9.1, 63.17], [0.45, 5.08, 63.06], [2.64, 1.73, 62.72], [6.49, 6.33, 62.55], [5.74, 4.12, 62.45], [3.1, 4.16, 62.13], [3.55, 8.97, 62.15], [3.56, 7.37, 62.01], [7.26, 8.46, 61.63], [0.86, 2.74, 61.49], [4.53, 3.75, 61.44], [4.27, 2.19, 61.16], [4.86, 7.14, 61.02], [2.22, 6.84, 61.28], [1.51, 4.82, 60.6], [5.36, 0.31, 60.68], [7.41, 5.9, 60.44], [0.54, 2.11, 60.01], [4.56, 4.43, 59.96], [0.69, 7.85, 59.82], [6.75, 1.94, 59.79], [1.44, 0.78, 59.86], [5.65, 6.19, 59.15], [1.25, 3.18, 59.01], [6.51, 8.2, 58.89], [4.38, 0.8, 58.65], [1.85, 5.78, 58.51], [5.2, 2.85, 58.39], [1.64, 8.18, 57.72], [4.1, 7.07, 57.79], [2.4, 1.12, 57.8], [6.37, 4.6, 57.67], [2.54, 6.86, 57.5], [3.43, 3.01, 57.14], [5.47, 8.7, 56.98], [1.58, 4.14, 56.89], [0.8, 2.06, 56.54], [5.93, 1.92, 56.45], [6.4, 6.78, 56.27], [6.3, 5.18, 56.16], [2.28, 6.28, 55.99], [3.58, 0.45, 55.85], [7.33, 1.55, 55.68], [7.23, 9.09, 55.57], [7.7, 4.81, 55.38], [5.06, 4.67, 55.29], [4.28, 2.6, 54.94], [0.39, 7.17, 54.85], [2.43, 3.73, 54.69], [3.32, 9.01, 54.34], [7.26, 2.13, 54.16], [3.46, 5.62, 54.04], [1.76, 8.79, 54.05], [4.22, 7.68, 54.13], [0.66, 3.89, 53.44], [4.0, 0.95, 53.33], [1.48, 5.93, 53.18], [7.17, 7.65, 52.92], [4.64, 3.5, 52.78], [0.22, 0.56, 52.66], [4.44, 5.9, 51.98], [6.89, 4.79, 52.05], [5.19, 7.97, 52.07], [1.39, 2.32, 51.94], [5.33, 4.58, 51.77], [6.22, 0.73, 51.41], [0.48, 6.41, 51.24], [4.37, 1.85, 51.16], [3.59, 8.91, 50.81], [0.95, 8.77, 50.72], [1.42, 4.49, 50.54], [1.32, 2.9, 50.42], [5.07, 4.0, 50.26], [6.37, 7.3, 50.12], [2.35, 8.4, 49.95], [2.25, 6.8, 49.84], [2.72, 2.53, 49.65], [0.08, 2.39, 49.56], [7.07, 0.32, 49.21], [3.18, 4.88, 49.12], [5.22, 1.45, 48.96], [6.11, 6.73, 48.6], [2.28, 8.98, 48.43], [6.25, 3.33, 48.31], [4.55, 6.51, 48.31], [7.01, 5.4, 48.4], [3.45, 1.61, 47.71], [6.79, 7.8, 47.6], [4.27, 3.65, 47.45], [2.14, 5.39, 47.21], [7.36, 1.28, 47.05], [3.0, 7.4, 46.97], [7.24, 3.7, 46.26], [1.89, 2.48, 46.32], [0.17, 5.78, 46.33], [4.13, 0.02, 46.13], [0.32, 2.35, 46.05], [1.24, 7.73, 45.67], [3.25, 4.12, 45.45], [7.1, 8.77, 45.46], [6.39, 6.73, 44.94], [3.75, 6.42, 45.13], [4.38, 2.25, 44.9], [4.14, 0.69, 44.64], [7.75, 1.77, 44.55], [1.31, 5.26, 44.45], [5.08, 6.2, 44.17], [5.07, 4.6, 44.04], [5.53, 0.3, 43.88], [2.9, 0.29, 43.67], [2.19, 7.28, 43.6], [5.95, 2.72, 43.31], [0.39, 8.37, 42.97], [1.37, 4.47, 43.03], [4.72, 7.01, 42.83], [1.14, 1.36, 42.66], [7.65, 4.12, 42.47], [2.25, 3.17, 43.38], [6.25, 8.43, 42.0], [2.17, 5.55, 42.09], [6.85, 1.35, 41.77]], "relaxed_positions_A": [[2.91, 2.04, 7.35], [0.97, 0.6, 8.37], [2.91, 8.0, 8.57], [2.91, 3.39, 9.48], [0.97, 2.06, 10.49], [2.91, 6.07, 10.19], [0.97, 6.82, 11.66], [2.93, 0.19, 12.03], [2.91, 3.96, 13.04], [0.97, 5.42, 13.88], [0.97, 1.02, 14.11], [2.91, 7.01, 15.09], [2.91, 2.48, 15.11], [0.97, 8.68, 16.17], [0.97, 4.15, 16.18], [2.91, 1.0, 17.16], [2.91, 5.74, 17.39], [0.97, 7.19, 18.23], [0.97, 1.53, 19.43], [2.91, 4.17, 19.46], [0.97, 5.01, 20.88], [2.91, 8.97, 21.1], [0.97, 7.53, 22.01], [0.97, 2.98, 22.53], [2.91, 1.3, 23.27], [2.91, 5.83, 23.96], [0.97, 8.88, 24.16], [0.97, 4.28, 24.84], [2.91, 2.59, 25.59], [2.91, 7.18, 26.11], [0.97, 5.73, 27.02], [2.91, 0.56, 27.24], [0.97, 1.4, 28.65], [2.91, 4.05, 28.69], [2.91, 7.52, 29.88], [0.97, 8.97, 30.72], [0.97, 4.58, 30.95], [2.91, 1.43, 31.93], [2.91, 6.03, 31.95], [0.97, 3.1, 33.01], [0.97, 7.7, 33.03], [2.91, 4.55, 34.01], [2.91, 0.16, 34.24], [0.97, 1.61, 35.08], [0.89, 5.39, 36.12], [2.91, 7.8, 36.37], [0.92, 8.43, 37.9], [3.04, 3.84, 37.58], [1.2, 2.08, 38.03], [0.76, 6.58, 39.67], [3.03, 5.31, 40.16], [1.65, 2.88, 40.38], [6.79, 2.04, 7.35], [4.85, 0.6, 8.37], [6.79, 8.0, 8.57], [6.8, 3.39, 9.48], [4.85, 2.06, 10.49], [6.8, 6.07, 10.19], [4.85, 6.82, 11.66], [6.81, 0.19, 12.03], [6.8, 3.96, 13.04], [4.86, 5.42, 13.88], [4.86, 1.02, 14.11], [6.8, 7.01, 15.09], [6.8, 2.48, 15.11], [4.86, 8.68, 16.17], [4.86, 4.15, 16.18], [6.8, 1.0, 17.16], [6.8, 5.74, 17.39], [4.86, 7.19, 18.23], [4.86, 1.53, 19.43], [6.8, 4.17, 19.46], [4.86, 5.01, 20.88], [6.8, 8.97, 21.1], [4.86, 7.53, 22.01], [4.86, 2.98, 22.53], [6.8, 1.3, 23.27], [6.8, 5.83, 23.96], [4.86, 8.88, 24.16], [4.86, 4.28, 24.84], [6.8, 2.59, 25.59], [6.8, 7.18, 26.11], [4.86, 5.73, 27.02], [6.8, 0.56, 27.24], [4.86, 1.4, 28.65], [6.8, 4.05, 28.69], [6.8, 7.52, 29.88], [4.86, 8.97, 30.72], [4.86, 4.58, 30.95], [6.8, 1.43, 31.93], [6.8, 6.03, 31.95], [4.86, 3.1, 33.01], [4.86, 7.7, 33.03], [6.8, 4.55, 34.01], [6.8, 0.16, 34.24], [4.86, 1.61, 35.08], [4.84, 5.42, 36.09], [6.7, 7.91, 36.42], [4.73, 8.77, 37.87], [6.93, 3.55, 37.77], [4.84, 2.34, 38.55], [4.74, 7.2, 39.77], [7.32, 4.33, 40.28], [4.94, 3.65, 40.77], [1.87, 3.09, 64.35], [6.95, 7.8, 64.08], [2.34, 5.1, 63.95], [6.14, 1.17, 63.07], [0.84, 0.79, 63.5], [7.51, 2.92, 63.39], [3.94, 6.56, 63.39], [7.25, 9.09, 63.19], [0.45, 5.08, 63.08], [2.64, 1.73, 62.74], [6.48, 6.32, 62.56], [5.73, 4.12, 62.47], [3.1, 4.15, 62.15], [3.54, 8.96, 62.17], [3.56, 7.36, 62.03], [7.26, 8.46, 61.64], [0.86, 2.73, 61.51], [4.53, 3.75, 61.45], [4.26, 2.19, 61.18], [4.86, 7.13, 61.04], [2.21, 6.83, 61.3], [1.5, 4.82, 60.62], [5.36, 0.31, 60.7], [7.41, 5.9, 60.46], [0.54, 2.1, 60.03], [4.56, 4.42, 59.98], [0.68, 7.84, 59.84], [6.74, 1.94, 59.81], [1.44, 0.77, 59.88], [5.65, 6.19, 59.16], [1.24, 3.18, 59.03], [6.51, 8.19, 58.91], [4.38, 0.8, 58.67], [1.85, 5.78, 58.53], [5.2, 2.84, 58.41], [1.64, 8.18, 57.73], [4.1, 7.06, 57.8], [2.4, 1.12, 57.82], [6.37, 4.6, 57.69], [2.53, 6.85, 57.52], [3.42, 3.01, 57.16], [5.46, 8.69, 56.99], [1.58, 4.13, 56.91], [0.8, 2.06, 56.56], [5.93, 1.92, 56.47], [6.4, 6.77, 56.29], [6.3, 5.18, 56.17], [2.27, 6.28, 56.01], [3.57, 0.45, 55.87], [7.32, 1.55, 55.7], [7.23, 9.08, 55.59], [7.7, 4.81, 55.4], [5.05, 4.67, 55.31], [4.27, 2.6, 54.96], [0.39, 7.16, 54.87], [2.43, 3.72, 54.71], [3.32, 9.0, 54.35], [7.26, 2.13, 54.18], [3.45, 5.61, 54.06], [1.75, 8.79, 54.06], [4.21, 7.68, 54.15], [0.66, 3.88, 53.46], [4.0, 0.95, 53.35], [1.47, 5.93, 53.2], [7.17, 7.65, 52.94], [4.64, 3.49, 52.79], [0.22, 0.56, 52.68], [4.43, 5.9, 52.0], [6.89, 4.78, 52.07], [5.19, 7.96, 52.09], [1.39, 2.32, 51.96], [5.33, 4.57, 51.79], [6.21, 0.72, 51.43], [0.48, 6.41, 51.26], [4.37, 1.85, 51.18], [3.59, 8.91, 50.83], [0.95, 8.76, 50.73], [1.42, 4.49, 50.55], [1.32, 2.9, 50.44], [5.06, 4.0, 50.27], [6.36, 7.3, 50.13], [2.34, 8.4, 49.96], [2.24, 6.8, 49.85], [2.71, 2.53, 49.67], [0.07, 2.39, 49.58], [7.06, 0.31, 49.22], [3.18, 4.88, 49.14], [5.22, 1.44, 48.98], [6.11, 6.72, 48.62], [2.27, 8.98, 48.45], [6.24, 3.33, 48.32], [4.55, 6.51, 48.33], [7.0, 5.4, 48.41], [3.45, 1.6, 47.72], [6.79, 7.8, 47.61], [4.26, 3.65, 47.47], [2.13, 5.38, 47.23], [7.36, 1.27, 47.07], [3.0, 7.4, 46.99], [7.23, 3.7, 46.26], [1.88, 2.49, 46.35], [0.17, 5.78, 46.35], [4.13, 0.01, 46.15], [0.31, 2.35, 46.07], [1.23, 7.73, 45.69], [3.25, 4.12, 45.48], [7.09, 8.76, 45.47], [6.4, 6.72, 44.95], [3.75, 6.42, 45.15], [4.37, 2.25, 44.92], [4.14, 0.68, 44.66], [7.76, 1.76, 44.57], [1.31, 5.26, 44.47], [5.08, 6.2, 44.18], [5.06, 4.6, 44.04], [5.54, 0.3, 43.9], [2.9, 0.28, 43.7], [2.19, 7.27, 43.63], [5.97, 2.72, 43.36], [0.38, 8.35, 43.0], [1.37, 4.47, 43.05], [4.72, 7.02, 42.85], [1.15, 1.35, 42.68], [7.64, 4.14, 42.49], [2.23, 3.16, 43.4], [6.25, 8.43, 42.02], [2.17, 5.55, 42.12], [6.86, 1.35, 41.8]], "largest_force_eV_per_A": 0.053}, "notes_on_the_results": {"warnings": ["In₆S₇'s bare levels, and so the dipole, are those of its partly filled plane, and may be far from a real surface's. So may the line-up, where the crystals hardly bond.", "In the slab of Y₂SiO₅, the elements' potentials have shifted from the bulk's by amounts that differ by 0.33 eV, and their mean places its edges.", "Y₂SiO₅'s bare levels, and so the dipole, are those of its partly filled plane, and may be far from a real surface's. So may the line-up, where the crystals hardly bond."]}, "run_times": ["structure search with the learned potential PET-MAD and D3 (232 atoms): 784 s on 16 vCPUs (AMD EPYC).", "r²SCAN+rVV10 potentials and edges of a bulk crystal in our DFT code, 2 runs (26 to 32 atoms): 20 to 22 s each on 16 vCPUs (AMD EPYC, Intel Xeon).", "HSE06 band edges of a bulk crystal in our DFT code, 2 runs (26 to 32 atoms): 7 to 10 s each on 60 vCPUs (AMD EPYC).", "r²SCAN+rVV10 relaxation of a slab in our DFT code, 3 runs (104 to 232 atoms): 77 to 489 s each on 16 vCPUs (AMD EPYC).", "r²SCAN+rVV10 single point of a slab in our DFT code, 3 runs (104 to 232 atoms): 64 to 373 s each on 16 vCPUs (AMD EPYC, Intel Xeon)."]}